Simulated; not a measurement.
{"material": "OsSi", "structure_type": "CsCl type", "space_group": "Pm-3m (221)", "method": "Plane-wave PAW DFT, on a perfect, fully ordered crystal. r²SCAN, PBEsol and RPBE each relaxed it at 0 K within its space group, and searched its primitive cell for a lower electronic or magnetic state. Each keeps its own lattice. The main method is r²SCAN, whose lattice and moments any further method takes, with no such search. Spin–orbit coupling is left out unless it's named. The values are thermal means at 295 K over the interpolated bands' Fermi surface, of both spins. ρλ is the resistivity times the mean free path if every state has the same path, and at equal specularity and reflection a lower one usually means that walls and grain boundaries cost less. Its mean is that of the mean conductivity. The ballistic conductance is per area of the named plane. Sheets are counted in the double-zone scheme where the space group sticks bands together. These values have no lab check of their own.", "conventional_cell_by_method": {"r²SCAN": {"a_A": 2.9359}, "PBEsol": {"a_A": 2.9343}, "RPBE": {"a_A": 2.9697}}, "primitive_cell_in_r²SCAN": {"vectors_A": [[2.9359, 0.0, 0.0], [0.0, 2.9359, 0.0], [0.0, 0.0, 2.9359]], "fractional_sites": [["Si", 0.5, 0.5, 0.5], ["Os", 0.0, 0.0, 0.0]]}, "by_method": {"r²SCAN": {"rho_lambda_1e-16_ohm_m2": 16.1, "ballistic_conductance_1e15_S_m2": {"(001)": 0.441, "(110)": 0.469, "(111)": 0.483, "mean over all planes": 0.466}, "area_of_both_spins_per_A2": 19.0, "mean_speed_1e5_m_s": 12.7, "states_per_eV_and_atom": 0.128}, "PBEsol": {"rho_lambda_1e-16_ohm_m2": 15.6, "ballistic_conductance_1e15_S_m2": {"(001)": 0.454, "(110)": 0.484, "(111)": 0.499, "mean over all planes": 0.481}, "area_of_both_spins_per_A2": 19.6, "mean_speed_1e5_m_s": 12.2, "states_per_eV_and_atom": 0.137}, "RPBE": {"rho_lambda_1e-16_ohm_m2": 15.3, "ballistic_conductance_1e15_S_m2": {"(001)": 0.464, "(110)": 0.493, "(111)": 0.508, "mean over all planes": 0.491}, "area_of_both_spins_per_A2": 20.0, "mean_speed_1e5_m_s": 11.9, "states_per_eV_and_atom": 0.148}, "r²SCAN with spin–orbit coupling": {"rho_lambda_1e-16_ohm_m2": 22.3, "ballistic_conductance_1e15_S_m2": {"(001)": 0.349, "(110)": 0.333, "(111)": 0.333, "mean over all planes": 0.337}, "area_of_both_spins_per_A2": 13.7, "mean_speed_1e5_m_s": 10.5, "states_per_eV_and_atom": 0.118}, "LAK": {"rho_lambda_1e-16_ohm_m2": 16.6, "ballistic_conductance_1e15_S_m2": {"(001)": 0.43, "(110)": 0.454, "(111)": 0.466, "mean over all planes": 0.452}, "area_of_both_spins_per_A2": 18.4, "mean_speed_1e5_m_s": 12.5, "states_per_eV_and_atom": 0.128}, "TASK": {"rho_lambda_1e-16_ohm_m2": 18.3, "ballistic_conductance_1e15_S_m2": {"(001)": 0.385, "(110)": 0.411, "(111)": 0.424, "mean over all planes": 0.409}, "area_of_both_spins_per_A2": 16.7, "mean_speed_1e5_m_s": 13.4, "states_per_eV_and_atom": 0.106}, "HSE06": {"rho_lambda_1e-16_ohm_m2": 15.5, "ballistic_conductance_1e15_S_m2": {"(001)": 0.461, "(110)": 0.484, "(111)": 0.497, "mean over all planes": 0.483}, "area_of_both_spins_per_A2": 19.7, "mean_speed_1e5_m_s": 13.8, "states_per_eV_and_atom": 0.121}}, "mean_rho_lambda": {"range_across_methods_as_percent_of_their_mean": 41.0, "over_copper's_in_the_same_functional": {"r²SCAN": 2.45, "PBEsol": 2.39, "RPBE": 2.21, "r²SCAN with spin–orbit coupling": 3.38, "LAK": 2.52, "TASK": 2.79, "HSE06": 2.36}}, "sheets_in_r²SCAN_at_0_K_with_at_least_1_percent_of_the_area": [{"copies": 1, "form": "closed, around electrons", "percent_of_the_area": 68.0, "mean_speed_1e5_m_s": 11.7}, {"copies": 1, "form": "closed, around holes", "percent_of_the_area": 24.0, "mean_speed_1e5_m_s": 14.2}, {"copies": 1, "form": "closed, around holes", "percent_of_the_area": 7.6, "mean_speed_1e5_m_s": 15.6}], "percent_of_the_projected_states_within_0.1_eV_of_the_Fermi_level_in_r²SCAN": {"Si s": 23, "Si p": 15, "Si d": 1, "Os s": 3, "Os p": 15, "Os d": 42}, "run_times": ["r²SCAN relaxation of the crystal, with a search for lower electronic states, in the DFT code (2 atoms): 19 s on 16 vCPUs (AMD EPYC).", "PBEsol relaxation of the crystal, with a search for lower electronic states, in the DFT code (2 atoms): 12 s on 32 vCPUs (AMD EPYC).", "RPBE relaxation of the crystal, with a search for lower electronic states, in the DFT code (2 atoms): 17 s on 32 vCPUs (AMD EPYC).", "r²SCAN Fermi surface, in the DFT code (2 atoms): 10 s on 16 vCPUs (AMD EPYC).", "PBEsol Fermi surface, in the DFT code (2 atoms): 7 s on 16 vCPUs (AMD EPYC).", "RPBE Fermi surface, in the DFT code (2 atoms): 6 s on 16 vCPUs (AMD EPYC).", "r²SCAN with spin–orbit coupling Fermi surface, in the DFT code (2 atoms): 8 s on 16 vCPUs (AMD EPYC).", "LAK Fermi surface, in the DFT code (2 atoms): 8 s on 16 vCPUs (AMD EPYC).", "TASK Fermi surface, in the DFT code (2 atoms): 7 s on 16 vCPUs (AMD EPYC).", "HSE06 Fermi surface, in the DFT code (2 atoms): 9 s on 16 vCPUs (AMD EPYC)."]}